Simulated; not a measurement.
{"material": "I4/mmm NbPd₃(112) on Pmc2₁ InGaN₂(010) [wurtzite (10-10)]", "family": "metals on semiconductors and insulators", "design": {"substrate": "InGaN2", "film": "NbPd3", "fit": 1}, "method": "One abrupt interface between two stoichiometric slabs in vacuum, at 0 K, with the film strained to the substrate. Indices are on the axes of each space group's standard setting. Each crystal was relaxed beforehand in r²SCAN+rVV10 in VASP. The learned potential PET-MAD ranked its faces and endings, and with D3 chose the arrangement, and but for magnetic metals and some other magnets set the film's thinning and inner displacements and each slab's far face, which DFT holds as they are. r²SCAN+rVV10 in our DFT code (PAW, 480 eV, dipole correction) relaxed up to 6 Å on each side of the interface, and the same atoms of each slab alone, for up to three pairs of endings. The values are those of the pair with the highest work of separation less the cost of its two cuts, which is the potential's less what the bare slabs gain in DFT. Band edges are those of the unstrained bulk crystals in HSE06, plus any spin–orbit shift from r²SCAN in VASP, lined up by the atoms' potentials in each slab's middle, and followed to the interface along any field there.", "check_against_measurements": {"summary": "The barriers were compared with published measurements on 249 pairs, whatever face was measured and with a pair's two barriers related by its measured gap, and were 0.45 eV off for electrons and 0.53 for holes (root mean square), with the largest misses on wide gaps. Their differences between two substrates under one metal beat predicting none, though for electrons only narrowly without the gaps of over 5 eV, but those between two metals on one substrate didn't: they were 0.44 eV off against 0.38, though 70% of those measured at 0.2 eV or more had the right sign. The works were compared with those of 62 pairs, mostly from liquid drops on ceramics or glass and then raised by 28% (the median by which the solid metals' calculated surface energies exceed their liquids' measured surface tensions), and were 0.76 J/m² too high on average, most of all on nitrides, SiC and diamond, and their differences were worse than predicting none (1.04 against 0.54 J/m²). The dipole is unchecked. Where two metals' barriers were calculated to differ by 0.65 eV or more, the measured difference was typically a third of that, so a ranking of metals is the calculation's, and may not hold in real contacts. The 25 electron barriers that were calculated at 0.6 eV or less, with 1.5 eV or more for holes, were 0.5 eV too low on average. About a fifth of the library was added after this comparison: most of its magnets, ordered alloys and semimetals, every crystal of over 24 atoms, and those with Pr, Nd or a noble gas. Eleven electron barriers with those metals, seven of them Cr's, were then 0.77 eV off, or 0.43 without Cr on BN, which was 2.2 eV too low. Three more were stopped unfinished.", "properties": {"electron barrier": {"bar": "missed, with an error in a change of substrate of 0.63 eV, against a bar of 0.40 and 1.31 for predicting no change", "least_change_taken_as_resolved": "0.65 eV"}, "hole barrier": {"bar": "missed, with an error in a change of substrate of 0.80 eV, against a bar of 0.40 and 1.71 for predicting no change", "least_change_taken_as_resolved": "0.8 eV"}}, "failed": {"a barrier's change between two metals on one substrate": "an error of 0.44 eV, against a bar of 0.40 and 0.38 for predicting no change", "work of separation": "an error in a change of 1.04 J/m², against a bar of 0.45 and 0.54 for predicting no change"}}, "known_limit": "Against measurements of liquid metals on crystals with a gap, this method's works of separation did worse than predicting no change. They are those of ideal, clean faces, and can be many times the measured ones, above all on diamond, SiC and nitrides.", "warnings": ["Under this face, InGaN₂'s ordered cell has planes with unlike shares of In and Ga, where a random alloy's are alike. So its bare levels and the values belong to this ordering and ending, and needn't be the alloy's.", "InGaN₂ is a small ordered cell, which stands for a crystal whose mixed atoms are usually disordered. Its gap and band edges may differ from a random one's by a few tenths of an eV.", "Nothing tests how far the two crystals would react in time, or whether this interface could be grown. Other faces, endings or oxygen contents can give very different values."], "caution": "Some of these results are doubtful; see the notes after them.", "substrate": {"formula": "InGaN2", "space_group": "Pmc2_1", "lattice_lengths_A": [3.341, 5.848, 5.45], "face": "(010)", "cells_in_the_ending": 1, "outer_planes_before_relaxing": "InN, GaN at 1.0 Å, GaN at 2.8 Å", "on_the_relaxed_bare_face": "each element's outermost atom lies at a depth of 0.0 Å for N, 0.2 Å for In and 0.8 Å for Ga", "hse06_gap_eV": 1.59, "r2scan_rvv10_gap_without_spin_orbit_coupling_eV": 0.82, "spin_orbit_coupling_included": true, "bare_ionisation_energy_eV": 5.82, "bare_electron_affinity_eV": 4.23}, "film": {"formula": "NbPd3", "space_group": "I4/mmm", "lattice_lengths_A": [3.896, 3.896, 7.995], "face": "(112)", "cells_in_the_ending": 1, "outer_planes_before_relaxing": "NbPd₃, NbPd₃ at 2.3 Å", "on_the_relaxed_bare_face": "each element's outermost atom lies at a depth of 0.0 Å for Pd and 0.3 Å for Nb", "note": "The lattice lengths are the unstrained crystal's, and the bare levels the strained film's.", "bare_work_function_eV": 4.92}, "fit": "2 cells of NbPd₃(112) on 3 of InGaN₂(010), with [1-10] along [001], in 54.6 Å² and 144 atoms; the film is strained by +3.2% and −1.1% in the plane and −0.6% along its normal", "values": {"electron_barrier_eV": -0.23, "hole_barrier_eV": 1.83, "work_of_separation_J_per_m2": 3.25, "shortest_distance_across_A": 1.99, "interface_dipole_eV": 0.92}, "standard_errors": {"electron_barrier_eV": 0.23, "hole_barrier_eV": 0.23, "interface_dipole_eV": 0.23}, "definitions": {"electron_barrier_eV": "The substrate's conduction edge less the Fermi level.", "hole_barrier_eV": "The Fermi level less the substrate's valence edge.", "work_of_separation_J_per_m2": "The energy to part the interface into two relaxed slabs, with the film still strained.", "shortest_distance_across_A": "The shortest distance between an atom of the substrate and one of the film.", "interface_dipole_eV": "How far joining raises the film's levels against the substrate's, from where a common vacuum level puts them.", "standard_errors": "Rough allowances for tied endings, a field in a slab, charge in r²SCAN's bands or a semimetal's gap on the k-mesh. They aren't statistical, and leave out the method's own error."}, "search": ["the learned potential PET-MAD, with D3's dispersion, relaxed 32 placings of 2 pairs of endings, and has a work of separation of 3.36 J/m² for this one", "InGaN₂ ends, before relaxing and in one cell of its face, in InN, GaN at 1.0 Å, GaN at 2.8 Å", "NbPd₃ ends, before relaxing and in one cell of its face, in NbPd₃, NbPd₃ at 2.3 Å", "InGaN₂'s indices are on its ordered cell's axes, and its (010) is the (10-10) face of its parent wurtzite"], "other_endings": ["in the same DFT with InGaN₂ ending in GaN, InN at 1.0 Å, which ranks 0.26 J/m² behind: electron barrier −0.28 eV, hole barrier 1.88 eV, dipole +0.23 eV and work of separation 3.04 J/m², with a bare ionisation energy of 6.56 eV for InGaN₂ and Nb–N nearest across (its joined cell's furthest atom, of Nb, moved 0.30 Å; less sure, for charge in r²SCAN's own bands and a negative barrier)"], "bonding": "shortest distance across 1.99 Å (Nb–N, the film's atom first); contacts within 1.17 times their covalent radii and 0.7 Å of both atoms' shortest: Nb–N 5.5 per nm² at 1.99–2.20 Å, Pd–In 12.8 per nm² at 2.52–2.89 Å", "structure": {"cell_A": [[0.0, 5.45, 0.0], [-10.023, 0.0, 0.0], [0.0, 0.0, 48.0]], "symbols": "In N Ga N N Ga N In In N Ga N N Ga N In In N Ga N N Ga N In In N Ga N N Ga N In In N Ga N N Ga N In In N Ga N N Ga N In In N Ga N N Ga N In In N Ga N N Ga N In In N Ga N N Ga N In In N Ga N N Ga N In In N Ga N N Ga N In In N Ga N N Ga N In Nb Pd Pd Pd Nb Pd Pd Pd Nb Pd Pd Pd Nb Pd Pd Pd Nb Pd Pd Pd Nb Pd Pd Pd Nb Pd Pd Pd Nb Pd Pd Pd Nb Pd Pd Pd Nb Pd Pd Pd Nb Pd Pd Pd Nb Pd Pd Pd", "substrate_atoms": 96, "positions_from_the_learned_potential_A": [[-6.68, 5.25, 6.8], [-6.68, 3.22, 6.57], [-5.01, 2.71, 7.41], [-5.01, 0.78, 7.61], [-5.01, 3.5, 9.26], [-5.01, 5.43, 9.43], [-6.68, 0.57, 10.29], [-6.68, 2.74, 10.33], [-6.68, 5.45, 12.37], [-6.68, 3.28, 12.43], [-5.01, 2.72, 13.34], [-5.01, 0.77, 13.44], [-5.01, 3.5, 15.12], [-5.01, 5.44, 15.22], [-6.68, 0.55, 16.13], [-6.68, 2.72, 16.19], [-6.68, 5.45, 18.22], [-6.68, 3.28, 18.28], [-5.01, 2.72, 19.19], [-5.01, 0.77, 19.29], [-5.01, 3.5, 20.97], [-5.01, 5.44, 21.07], [-6.68, 0.55, 21.98], [-6.68, 2.72, 22.04], [-6.73, 5.44, 24.03], [-6.69, 3.28, 24.11], [-5.01, 2.71, 24.96], [-5.01, 0.77, 25.04], [-5.01, 3.48, 26.7], [-5.01, 5.39, 26.7], [-6.48, 0.49, 27.99], [-6.64, 2.94, 28.0], [-3.34, 5.25, 6.8], [-3.34, 3.22, 6.57], [-1.67, 2.71, 7.41], [-1.67, 0.78, 7.61], [-1.67, 3.5, 9.26], [-1.67, 5.43, 9.43], [-3.34, 0.57, 10.29], [-3.34, 2.74, 10.33], [-3.34, 5.45, 12.37], [-3.34, 3.28, 12.43], [-1.67, 2.72, 13.34], [-1.67, 0.77, 13.44], [-1.67, 3.5, 15.12], [-1.67, 5.44, 15.22], [-3.34, 0.55, 16.13], [-3.34, 2.72, 16.19], [-3.34, 5.45, 18.22], [-3.34, 3.28, 18.28], [-1.67, 2.72, 19.19], [-1.67, 0.77, 19.29], [-1.67, 3.5, 20.97], [-1.67, 5.44, 21.07], [-3.34, 0.55, 21.98], [-3.34, 2.72, 22.04], [-3.3, 5.44, 24.03], [-3.33, 3.27, 24.11], [-1.68, 2.73, 25.03], [-1.69, 0.78, 25.22], [-1.7, 3.54, 26.8], [-1.74, 0.01, 26.99], [-3.53, 0.49, 27.96], [-3.37, 2.91, 27.99], [-0.0, 5.25, 6.8], [-10.02, 3.22, 6.57], [-8.35, 2.71, 7.41], [-8.35, 0.78, 7.61], [-8.35, 3.5, 9.26], [-8.35, 5.43, 9.43], [-10.02, 0.57, 10.29], [-10.02, 2.74, 10.33], [0.0, 5.45, 12.37], [0.0, 3.28, 12.43], [-8.35, 2.72, 13.34], [-8.35, 0.77, 13.44], [-8.35, 3.5, 15.12], [-8.35, 5.44, 15.22], [0.0, 0.55, 16.13], [0.0, 2.72, 16.19], [0.0, 5.45, 18.22], [0.0, 3.28, 18.28], [-8.35, 2.72, 19.19], [-8.35, 0.77, 19.29], [-8.35, 3.5, 20.97], [-8.35, 5.44, 21.07], [0.0, 0.55, 21.98], [0.0, 2.72, 22.04], [-10.02, 0.01, 24.1], [-10.02, 3.28, 24.15], [-8.34, 2.73, 25.03], [-8.33, 0.79, 25.23], [-8.3, 3.54, 26.79], [-8.28, 0.02, 27.0], [-0.01, 0.53, 27.93], [-10.01, 2.86, 27.88], [-2.07, 3.2, 41.2], [-2.05, 0.47, 41.43], [-4.5, 1.83, 41.35], [-4.5, 4.56, 41.35], [-3.6, 0.47, 39.21], [-3.65, 3.19, 39.12], [-1.12, 4.55, 39.12], [-1.12, 1.83, 39.12], [-0.2, 3.19, 36.88], [-0.2, 0.47, 36.88], [-2.71, 1.83, 36.88], [-2.71, 4.56, 36.88], [-1.82, 0.47, 34.63], [-1.77, 3.2, 34.67], [-4.28, 4.56, 34.64], [-4.28, 1.83, 34.64], [-3.33, 3.2, 32.41], [-3.38, 0.47, 32.37], [-0.85, 1.82, 32.47], [-0.89, 4.58, 32.46], [-10.0, 0.45, 29.9], [-9.99, 3.24, 30.37], [-2.5, 4.55, 30.17], [-2.42, 1.82, 30.24], [-7.08, 3.2, 41.2], [-7.06, 0.47, 41.43], [-9.51, 1.83, 41.35], [-9.51, 4.56, 41.35], [-8.61, 0.47, 39.21], [-8.66, 3.19, 39.12], [-6.13, 4.55, 39.12], [-6.13, 1.83, 39.12], [-5.21, 3.19, 36.88], [-5.22, 0.47, 36.88], [-7.72, 1.83, 36.88], [-7.72, 4.56, 36.88], [-6.8, 0.47, 34.61], [-6.76, 3.19, 34.64], [-9.29, 4.55, 34.65], [-9.28, 1.83, 34.66], [-8.31, 3.2, 32.42], [-8.38, 0.45, 32.39], [-5.86, 1.82, 32.4], [-5.86, 4.57, 32.38], [-4.99, 0.5, 29.39], [-4.94, 3.19, 30.17], [-7.52, 4.55, 30.16], [-7.59, 1.81, 30.23]], "relaxed_positions_A": [[-6.68, 5.25, 6.8], [-6.68, 3.22, 6.57], [-5.01, 2.71, 7.41], [-5.01, 0.78, 7.61], [-5.01, 3.5, 9.26], [-5.01, 5.43, 9.43], [-6.68, 0.57, 10.29], [-6.68, 2.74, 10.33], [-6.68, 5.45, 12.37], [-6.68, 3.28, 12.43], [-5.01, 2.72, 13.34], [-5.01, 0.77, 13.44], [-5.01, 3.5, 15.12], [-5.01, 5.44, 15.22], [-6.68, 0.55, 16.13], [-6.68, 2.72, 16.19], [-6.68, 5.45, 18.22], [-6.68, 3.28, 18.28], [-5.01, 2.72, 19.19], [-5.01, 0.77, 19.29], [-5.01, 3.5, 20.97], [-5.01, 5.44, 21.07], [-6.68, 0.55, 21.98], [-6.68, 2.72, 22.04], [-6.72, 5.44, 24.05], [-6.68, 3.28, 24.1], [-5.01, 2.71, 24.98], [-5.01, 0.78, 25.04], [-5.0, 3.49, 26.71], [-4.99, 5.41, 26.75], [-6.46, 0.52, 27.99], [-6.63, 2.9, 27.99], [-3.34, 5.25, 6.8], [-3.34, 3.22, 6.57], [-1.67, 2.71, 7.41], [-1.67, 0.78, 7.61], [-1.67, 3.5, 9.26], [-1.67, 5.43, 9.43], [-3.34, 0.57, 10.29], [-3.34, 2.74, 10.33], [-3.34, 5.45, 12.37], [-3.34, 3.28, 12.43], [-1.67, 2.72, 13.34], [-1.67, 0.77, 13.44], [-1.67, 3.5, 15.12], [-1.67, 5.44, 15.22], [-3.34, 0.55, 16.13], [-3.34, 2.72, 16.19], [-3.34, 5.45, 18.22], [-3.34, 3.28, 18.28], [-1.67, 2.72, 19.19], [-1.67, 0.77, 19.29], [-1.67, 3.5, 20.97], [-1.67, 5.44, 21.07], [-3.34, 0.55, 21.98], [-3.34, 2.72, 22.04], [-3.3, 5.44, 24.05], [-3.32, 3.28, 24.11], [-1.68, 2.73, 25.04], [-1.68, 0.79, 25.22], [-1.69, 3.53, 26.8], [-1.76, 0.01, 27.02], [-3.51, 0.55, 27.9], [-3.37, 2.86, 27.98], [-0.0, 5.25, 6.8], [-10.02, 3.22, 6.57], [-8.35, 2.71, 7.41], [-8.35, 0.78, 7.61], [-8.35, 3.5, 9.26], [-8.35, 5.43, 9.43], [-10.02, 0.57, 10.29], [-10.02, 2.74, 10.33], [0.0, 5.45, 12.37], [0.0, 3.28, 12.43], [-8.35, 2.72, 13.34], [-8.35, 0.77, 13.44], [-8.35, 3.5, 15.12], [-8.35, 5.44, 15.22], [0.0, 0.55, 16.13], [0.0, 2.72, 16.19], [0.0, 5.45, 18.22], [0.0, 3.28, 18.28], [-8.35, 2.72, 19.19], [-8.35, 0.77, 19.29], [-8.35, 3.5, 20.97], [-8.35, 5.44, 21.07], [0.0, 0.55, 21.98], [0.0, 2.72, 22.04], [-10.02, 0.01, 24.12], [-10.02, 3.28, 24.14], [-8.33, 2.74, 25.04], [-8.33, 0.79, 25.24], [-8.29, 3.54, 26.78], [-8.26, 0.01, 27.03], [-0.02, 0.54, 27.95], [-9.99, 2.84, 27.86], [-2.07, 3.21, 41.17], [-2.04, 0.48, 41.4], [-4.49, 1.84, 41.32], [-4.49, 4.58, 41.32], [-3.6, 0.48, 39.18], [-3.65, 3.21, 39.09], [-1.12, 4.57, 39.09], [-1.12, 1.85, 39.09], [-0.2, 3.21, 36.85], [-0.2, 0.48, 36.85], [-2.71, 1.84, 36.85], [-2.71, 4.58, 36.85], [-1.81, 0.49, 34.63], [-1.79, 3.21, 34.63], [-4.29, 4.57, 34.6], [-4.29, 1.85, 34.61], [-3.38, 3.22, 32.37], [-3.39, 0.49, 32.36], [-0.87, 1.83, 32.44], [-0.93, 4.61, 32.42], [-9.99, 0.46, 29.93], [-10.01, 3.26, 30.34], [-2.52, 4.57, 30.15], [-2.42, 1.84, 30.24], [-7.08, 3.21, 41.17], [-7.05, 0.48, 41.4], [-9.5, 1.84, 41.32], [-9.5, 4.58, 41.32], [-8.61, 0.48, 39.18], [-8.66, 3.21, 39.09], [-6.13, 4.57, 39.09], [-6.13, 1.85, 39.09], [-5.21, 3.21, 36.85], [-5.21, 0.48, 36.85], [-7.72, 1.84, 36.85], [-7.72, 4.58, 36.85], [-6.79, 0.48, 34.59], [-6.77, 3.21, 34.59], [-9.3, 4.56, 34.62], [-9.28, 1.84, 34.63], [-8.35, 3.21, 32.39], [-8.41, 0.45, 32.38], [-5.89, 1.82, 32.35], [-5.88, 4.59, 32.33], [-5.0, 0.48, 29.52], [-4.94, 3.2, 30.14], [-7.52, 4.57, 30.13], [-7.6, 1.83, 30.21]], "largest_force_eV_per_A": 0.06}, "notes_on_the_results": {"warnings": ["The Fermi level has reached r²SCAN's own conduction band, whose carriers hold it back, so the barriers are less sure. The edges are read just behind the relaxed atoms.", "A negative barrier's size isn't reliable, since the edges were corrected after the charge had settled, and the k-mesh misses the band's extremum. It means that there is little or no barrier, and that the other is about the gap."]}, "run_times": ["structure search with the learned potential PET-MAD and D3 (144 atoms): 492 s on 16 vCPUs (AMD EPYC).", "r²SCAN+rVV10 potentials and edges of a bulk crystal in our DFT code (8 atoms): 4 s on 16 vCPUs (AMD EPYC).", "HSE06 band edges of a bulk crystal in our DFT code (8 atoms): 22 s on 16 vCPUs (AMD EPYC).", "r²SCAN+rVV10 relaxation of a slab in our DFT code, 5 runs (48 to 144 atoms): 60 to 853 s each on 16 vCPUs (AMD EPYC, Intel Xeon).", "r²SCAN+rVV10 single point of a slab in our DFT code, 2 runs (144 atoms): 192 to 303 s each on 60 vCPUs (Intel Xeon).", "r²SCAN+rVV10 single point of a slab in our DFT code, 3 runs (48 to 96 atoms): 43 to 135 s each on 16 vCPUs (AMD EPYC)."]}